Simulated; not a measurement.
{"property": "ideal tensile strength", "host": "HfO2", "host_structure": "tetragonal", "load": "tension along [0 0 1]", "series": ["Ideal strengths of tetragonal HfO2", "The ideal strength of tetragonal crystals in tension along [0 0 1]"], "definition": "The crystal is stretched along [0 0 1], which is z, with its atoms and the other five stresses relaxed. The x axis is along [1 0 0]. The ideal strength is the first peak of the true stress against the engineering strain, along a path that keeps the cell's periodicity and the symmetry that the load leaves. It is an upper bound for a crystal with no defects, and real ones usually fail far below it.", "method": "r²SCAN, PBEsol and RPBE each relaxed the crystal and followed its own path, in VASP 6.6.1 (a patched build), in a cell of 6 atoms with 256 k-points and Gaussian smearing of 0.07 eV. All values are from plane waves to 600 eV and the PAW datasets Hf_sv_GW and O_GW_new. Stresses were corrected for the basis's Pulay stress. An optimiser of ours relaxed whatever the load's symmetry leaves free, until what was left should change the stress by about 1% or 0.02 GPa, though a point, even the peak, can be some 6% high where the crystal is about to give way. The highest point was then nudged, within that symmetry, and relaxed again more tightly. A fall of under 2% or 0.03 GPa isn't counted as a peak. The peak is the highest calculated point, so its strain can be off by half a step, and its stress can be about 2% low. HSE06 is a single point at r²SCAN's peak, on 54 k-points. Its stress is the slope of its energy along that path, with r²SCAN's change to the finer mesh added, so it only estimates its own peak. The runs had no spin. r²SCAN's path was tested near its highest stress, and further back if it was unstable there. The test took the phonons by finite displacements (Phonopy), at the 4 wavevectors of a supercell of 24 atoms with 27 k-points, and long waves in every direction from the elastic constants under that stress. It misses instabilities at other wavevectors, and any that has healed by that strain. Wavevectors are in the conventional cell's reciprocal vectors. Gaps are those on the k-mesh. There is no spin–orbit coupling, zero-point motion or temperature.", "known_errors": "On the cases calculated so far, the main method missed its check against published measurements, most of them taken from abstracts or at second hand: the limit in tension should be at least the strength of the best whiskers, nanowires and sheets, and was 2.4 times that at the median of 31 axes. But it was over 10% below in 5, mostly fcc metals along [1 1 0], whose measurements are themselves doubtful. Over all, the order was right in 84% of the pairs whose measurements differ by over 30%. In a sample of cases, a finer k-mesh with less smearing moved most peaks by under 1%, but several metals' by up to 7%. Where a curve pauses, the mesh can also decide whether that pause counts as the first peak, and so change the value severalfold. Single points in a second code, our DFT code, on the same structures gave most peak stresses within 2%, and all over 1 GPa within 6%. Where PBEsol's peak was estimated in the same way as HSE06's, as a test, it missed that functional's own by 1% at the median, but by over 10% in a few cases.", "peak_stress_GPa": {"r2SCAN": 19.4, "PBEsol": 19.5, "RPBE": 11.8, "HSE06": 18.1}, "agreement": "The methods span 7.7 GPa, or 45% of their mean size.", "strain_at_the_peak_percent": {"r2SCAN": 15.0, "PBEsol": 15.0, "RPBE": 15.0}, "how_the_path_ends": {"r2SCAN, PBEsol and RPBE": "The stress passes through a smooth peak."}, "earlier_instability": "In r²SCAN the path becomes unstable at about 2.3% strain and 6.4 GPa, which is 33% of its highest stress, by a long elastic wave that runs along about (1, 0, 0) in x, y and z and moves the atoms along (0, 0, 1). Beyond that the crystal would leave this path. It may fail there, or turn into a less symmetric form that carries more, which wasn't followed.", "peak_stress_over_modulus_under_this_load_r2SCAN": 0.062, "unstrained_crystal": {"space_group": "P4_2/nmc (137)", "conventional_cell_to_which_the_indices_refer": {"r2SCAN": {"a_ang": 3.572, "c_ang": 5.181}, "PBEsol": {"a_ang": 3.565, "c_ang": 5.152}, "RPBE": {"a_ang": 3.626, "c_ang": 5.326}}, "modulus_under_this_load_from_the_elastic_constants_r2SCAN_GPa": 313, "the_same_from_a_parabola_through_the_path's_first_three_points_r2SCAN_GPa": 310, "structure_r2SCAN": {"cell_ang": [[3.572, 0.0, 0.0], [0.0, 3.572, 0.0], [0.0, 0.0, 5.181]], "atoms_ang": ["Hf 0.000 0.000 0.000", "Hf 1.786 1.786 2.590", "O 0.000 1.786 1.030", "O 0.000 1.786 3.620", "O 1.786 0.000 1.561", "O 1.786 0.000 4.151"]}}, "path_r2SCAN": {"columns": ["strain_percent", "stress_GPa", "energy_meV_per_atom", "volume_change_percent", "strain_along_x_percent", "strain_along_y_percent", "the_Hf–O_bond_that_stretches_most_ang", "gap_eV"], "rows": ["0.0 | 0.03 | 0.0 | 0.0 | 0.0 | 0.0 | 2.372 | 5.23", "1.0 | 2.98 | 1.0 | 0.8 | -0.1 | -0.1 | 2.391 | 5.24", "2.5 | 6.85 | 6.1 | 2.0 | -0.2 | -0.2 | 2.42 | 5.26", "5.0 | 11.9 | 22.2 | 4.0 | -0.5 | -0.5 | 2.469 | 5.31", "7.5 | 15.3 | 45.5 | 6.1 | -0.6 | -0.6 | 2.52 | 5.37", "10.0 | 17.6 | 73.4 | 8.2 | -0.8 | -0.8 | 2.571 | 5.45", "12.5 | 18.8 | 104.3 | 10.3 | -1.0 | -1.0 | 2.624 | 5.5", "15.0 | 19.4 | 136.5 | 12.4 | -1.1 | -1.1 | 2.676 | 5.5", "17.5 | 19.3 | 169.1 | 14.5 | -1.3 | -1.3 | 2.729 | 5.47", "20.0 | 19.1 | 201.1 | 16.7 | -1.4 | -1.4 | 2.78 | 5.4", "22.5 | 18.1 | 232.1 | 18.8 | -1.5 | -1.5 | 2.835 | 5.36"]}, "tests_of_stability_r2SCAN": {"columns": ["strain_percent", "lowest_phonon", "stiffness_of_the_softest_long_wave_GPa"], "rows": ["2.5 | 0.37 THz at q = (0.5, 0.5, 0) | -1.8", "5.0 | 2.14i THz at q = (0.5, 0.5, 0) | -24.1", "7.5 | 2.92i THz at q = (0.5, 0.5, 0) | -41.0", "12.5 | 3.67i THz at q = (0.5, 0.5, 0) | -57.6"]}, "path_PBEsol_strain_percent_and_stress_GPa": "0.0 -0.05; 1.0 2.92; 2.5 6.89; 5.0 11.9; 7.5 15.5; 10.0 17.8; 12.5 18.9; 15.0 19.5; 17.5 19.5; 20.0 19.1", "path_RPBE_strain_percent_and_stress_GPa": "0.0 -0.02; 1.0 2.03; 2.5 4.65; 5.0 7.8; 7.5 9.98; 10.0 11.2; 12.5 11.8; 15.0 11.8; 17.5 11.5", "at_the_highest_stress_r2SCAN": {"space_group": "P4_2/nmc (137)", "stresses_xx_yy_zz_yz_xz_xy_GPa_tension_positive": [-0.01, -0.01, 19.4, 0.0, 0.0, 0.0], "bonds_in_the_cell_with_their_lengths_unstrained_and_here_ang": ["8 Hf–O: 2.37 to 2.68", "8 Hf–O: 2.06 to 2.01"], "structure": {"cell_ang": [[3.532, 0.0, 0.0], [0.0, 3.532, 0.0], [0.0, 0.0, 5.958]], "atoms_ang": ["Hf 0.000 0.000 0.000", "Hf 1.766 1.766 2.979", "O 0.000 1.766 0.969", "O 0.000 1.766 3.948", "O 1.766 0.000 2.010", "O 1.766 0.000 4.989"]}}, "gaps_there_on_HSE06's_mesh_eV": {"HSE06": 6.69, "r2SCAN": 5.56}, "run_times": ["r²SCAN relaxation of the crystal, in VASP (6 atoms): 174 s on 16 vCPUs (AMD EPYC).", "r²SCAN relaxations along the path, in VASP (6 atoms): 519 s on 16 vCPUs (Intel Xeon).", "HSE06 single point at the peak, in VASP (6 atoms): 333 s on 32 vCPUs (AMD EPYC).", "r²SCAN single point at the peak, in VASP (6 atoms): 20 s on 16 vCPUs (Intel Xeon).", "r²SCAN phonons and stiffness of the unstrained crystal, in VASP (24 atoms): 403 s on 32 vCPUs (AMD EPYC).", "r²SCAN phonons and stiffness of the strained crystal, in VASP, 4 runs (24 atoms): 400 to 872 s each on 32 vCPUs (AMD EPYC).", "PBEsol relaxation of the crystal, in VASP (6 atoms): 78 s on 16 vCPUs (AMD EPYC).", "PBEsol relaxations along the path, in VASP (6 atoms): 336 s on 16 vCPUs (AMD EPYC).", "RPBE relaxation of the crystal, in VASP (6 atoms): 86 s on 16 vCPUs (AMD EPYC).", "RPBE relaxations along the path, in VASP (6 atoms): 219 s on 16 vCPUs (Intel Xeon)."]}